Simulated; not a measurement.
{"material": "I4/mcm Mo₅Si₃(100) on I-42d SiO₂(001)", "family": "metals on semiconductors and insulators", "design": {"substrate": "SiO2 I-42d", "film": "Mo5Si3", "fit": 1}, "method": "One abrupt interface between two stoichiometric slabs in vacuum, at 0 K, with the film strained to the substrate. Indices are on the axes of each space group's standard setting. Each crystal was relaxed beforehand in r²SCAN+rVV10 in VASP. The learned potential PET-MAD ranked its faces and endings, and with D3 chose the arrangement, and but for magnetic metals and some other magnets set the film's thinning and inner displacements and each slab's far face, which DFT holds as they are. r²SCAN+rVV10 in our DFT code (PAW, 480 eV, dipole correction) relaxed up to 6 Å on each side of the interface, and the same atoms of each slab alone, for up to three pairs of endings. The values are those of the pair with the highest work of separation less the cost of its two cuts, which is the potential's less what the bare slabs gain in DFT. That pair's bare substrate is then looked up in a table, made once beforehand, of the slabs that this library's calculations relaxed for the same cut of that face. The lowest in the same cell and on the same k-mesh is taken, unless one on another mesh, or in a smaller cell that tiles this one, is clearly lower. Any with more paired anions is passed over. The table's slab is run as it stands, in this cell and on this k-mesh, and here it's 0.73 J/m² lower than the search's own. So the work of separation, the substrate's bare levels and the dipole are that slab's. The bare film is the search's own, and may not be its lowest. The field that carries the joined cell's band edges to the interface is still fitted with the search's own slab. Band edges are those of the unstrained bulk crystals in HSE06, plus any spin–orbit shift, lined up by the atoms' potentials in each slab's middle, and followed to the interface along any field there.", "check_against_measurements": {"summary": "The barriers were compared with published measurements on 249 pairs, whatever face was measured and with a pair's two barriers related by its measured gap, and were 0.45 eV off for electrons and 0.53 for holes (root mean square), with the largest misses on wide gaps. Their differences between two substrates under one metal beat predicting none, though for electrons only narrowly without the gaps of over 5 eV, but those between two metals on one substrate didn't: they were 0.44 eV off against 0.38, though 70% of those measured at 0.2 eV or more had the right sign. The works were compared with those of 62 pairs, mostly from liquid drops on ceramics or glass and then raised by 28% (the median by which the solid metals' calculated surface energies exceed their liquids' measured surface tensions), and were 0.76 J/m² too high on average, most of all on nitrides, SiC and diamond, and their differences were worse than predicting none (1.04 against 0.54 J/m²). The dipole is unchecked. Where two metals' barriers were calculated to differ by 0.65 eV or more, the measured difference was typically a third of that, so a ranking of metals is the calculation's, and may not hold in real contacts. The 25 electron barriers that were calculated at 0.6 eV or less, with 1.5 eV or more for holes, were 0.5 eV too low on average. About a fifth of the library was added after this comparison: most of its magnets, ordered alloys and semimetals, every crystal of over 24 atoms, and those with Pr, Nd or a noble gas. Eleven electron barriers with those metals, seven of them Cr's, were then 0.77 eV off, or 0.43 without Cr on BN, which was 2.2 eV too low. Three more were stopped unfinished.", "properties": {"electron barrier": {"bar": "missed, with an error in a change of substrate of 0.63 eV, against a bar of 0.40 and 1.31 for predicting no change", "least_change_taken_as_resolved": "0.65 eV"}, "hole barrier": {"bar": "missed, with an error in a change of substrate of 0.80 eV, against a bar of 0.40 and 1.71 for predicting no change", "least_change_taken_as_resolved": "0.8 eV"}}, "failed": {"a barrier's change between two metals on one substrate": "an error of 0.44 eV, against a bar of 0.40 and 0.38 for predicting no change", "work of separation": "an error in a change of 1.04 J/m², against a bar of 0.45 and 0.54 for predicting no change"}}, "known_limit": "Against measurements of liquid metals on crystals with a gap, this method's works of separation did worse than predicting no change. They are those of ideal, clean faces, and can be many times the measured ones, above all on diamond, SiC and nitrides. Our DFT code often warns that a k-mesh, which is shifted off Γ, lacks the crystal's symmetry. For 107 bulk crystals with that warning, the HSE06 gaps were within 0.1 eV of VASP's. Its effect on the slabs is untested.", "warnings": ["Nothing tests how far the two crystals would react in time, or whether this interface could be grown. Other faces, endings or oxygen contents can give very different values."], "caution": "Some of these results are doubtful; see the notes after them.", "substrate": {"formula": "SiO2", "space_group": "I-42d", "lattice_lengths_A": [4.886, 4.886, 7.298], "face": "(001)", "cells_in_the_ending": 1, "outer_planes_before_relaxing": "O, Si at 0.9 Å, O₂ at 1.8 Å, Si at 2.7 Å (the cut goes through a plane of O₂, and leaves it partly filled, with O)", "on_the_relaxed_bare_face": "each element's outermost atom lies at a depth of 0.0 Å for O and 1.1 Å for Si", "hse06_gap_eV": 7.83, "r2scan_rvv10_gap_without_spin_orbit_coupling_eV": 6.53, "spin_orbit_coupling_included": false, "bare_ionisation_energy_eV": 9.8, "bare_electron_affinity_eV": 1.98}, "film": {"formula": "Mo5Si3", "space_group": "I4/mcm", "lattice_lengths_A": [9.634, 9.634, 4.892], "face": "(100)", "cells_in_the_ending": 1, "outer_planes_before_relaxing": "Mo₂, Mo₂Si₂ at 0.7 Å, Mo₂ at 1.5 Å, Si₂ at 2.4 Å", "on_the_relaxed_bare_face": "each element's outermost atom lies at a depth of 0.0 Å for Mo and 0.2 Å for Si", "note": "The lattice lengths are the unstrained crystal's, and the bare levels the strained film's.", "bare_work_function_eV": 4.32}, "fit": "1 cell of Mo₅Si₃(100) on 2 of SiO₂(001), with [001] along [100], in 47.7 Å² and 108 atoms; the film is strained by +1.4% and −0.1% in the plane and −0.3% along its normal", "values": {"electron_barrier_eV": 3.36, "hole_barrier_eV": 4.47, "work_of_separation_J_per_m2": 1.13, "shortest_distance_across_A": 1.91, "interface_dipole_eV": -1.01}, "standard_errors": {}, "definitions": {"electron_barrier_eV": "The substrate's conduction edge less the Fermi level.", "hole_barrier_eV": "The Fermi level less the substrate's valence edge.", "work_of_separation_J_per_m2": "The energy to part the interface into two relaxed slabs, with the film still strained.", "shortest_distance_across_A": "The shortest distance between an atom of the substrate and one of the film.", "interface_dipole_eV": "How far joining raises the film's levels against the substrate's, from where a common vacuum level puts them."}, "search": ["the learned potential PET-MAD, with D3's dispersion, relaxed 30 placings of 3 pairs of endings, and has a work of separation of 2.07 J/m² for this one, against its own bare slabs", "SiO₂ ends, before relaxing and in one cell of its face, in O, Si at 0.9 Å, O₂ at 1.8 Å, Si at 2.7 Å (the cut goes through a plane of O₂, and leaves it partly filled, with O)", "Mo₅Si₃ ends, before relaxing and in one cell of its face, in Mo₂, Mo₂Si₂ at 0.7 Å, Mo₂ at 1.5 Å, Si₂ at 2.4 Å"], "other_endings": ["with Mo₅Si₃ ending in Mo₂, Si₂ at 1.0 Å, Mo₂ at 1.9 Å, Mo₂Si₂ at 2.7 Å, the search's own cells rank 0.33 J/m² behind in the same DFT, and that pair was taken no further", "with Mo₅Si₃ ending in Si₂, Mo₂ at 0.5 Å, Mo₂ at 1.0 Å, Si₂ at 1.6 Å, the search's own cells rank 0.57 J/m² behind in the same DFT, and that pair was taken no further"], "bonding": "shortest distance across 1.91 Å (Mo–O, the film's atom first); contacts within 1.17 times their covalent radii and 0.7 Å of both atoms' shortest: Mo–O 6.3 per nm² at 1.91–2.43 Å, Si–Si 2.1 per nm² at 2.42 Å, Mo–Si 4.2 per nm² at 2.52–2.88 Å", "structure": {"cell_A": [[4.886, 0.0, 0.0], [0.0, 9.771, 0.0], [0.0, 0.0, 46.08]], "symbols": "O Si O O Si O O Si O O Si O O Si O O Si O O Si O O Si O O Si O O Si O O Si O O Si O O Si O O Si O O Si O O Si O O Si O O Si O O Si O O Si O Si Si Mo Mo Mo Mo Si Si Mo Mo Mo Mo Si Si Mo Mo Si Si Mo Mo Mo Mo Si Si Mo Mo Mo Mo Si Si Mo Mo Si Si Mo Mo Mo Mo Si Si Mo Mo Mo Mo Si Si Mo Mo", "substrate_atoms": 60, "positions_from_the_learned_potential_A": [[2.18, 3.16, 7.08], [2.69, 4.27, 7.97], [4.2, 4.53, 8.38], [1.79, 0.42, 8.83], [0.33, 0.2, 9.51], [4.63, 1.56, 10.12], [0.55, 4.0, 10.68], [0.06, 2.61, 11.32], [1.2, 1.95, 12.25], [3.63, 2.93, 12.18], [2.44, 2.44, 13.15], [1.92, 3.66, 14.06], [2.97, 1.22, 14.06], [2.44, 4.89, 14.97], [3.66, 4.36, 15.89], [1.22, 0.53, 15.89], [0.0, 0.0, 16.8], [4.36, 1.22, 17.71], [0.53, 3.66, 17.71], [0.0, 2.44, 18.62], [1.19, 1.99, 19.62], [3.64, 3.02, 19.46], [2.48, 2.5, 20.45], [2.1, 3.64, 21.5], [3.09, 1.26, 21.28], [1.92, 4.96, 22.39], [2.78, 4.91, 23.8], [1.33, 0.5, 23.13], [0.28, 9.21, 23.77], [4.16, 2.74, 23.85], [2.18, 8.05, 7.08], [2.69, 9.16, 7.97], [4.2, 9.41, 8.38], [1.79, 5.3, 8.83], [0.33, 5.08, 9.51], [4.63, 6.45, 10.12], [0.55, 8.88, 10.68], [0.06, 7.49, 11.32], [1.2, 6.84, 12.25], [3.63, 7.82, 12.18], [2.44, 7.33, 13.15], [1.92, 8.55, 14.06], [2.97, 6.11, 14.06], [2.44, 9.77, 14.97], [3.66, 9.24, 15.89], [1.22, 5.41, 15.89], [0.0, 4.89, 16.8], [4.36, 6.11, 17.71], [0.53, 8.55, 17.71], [0.0, 7.33, 18.62], [1.28, 6.78, 19.43], [3.74, 7.72, 19.69], [2.38, 7.33, 20.46], [1.89, 8.69, 21.16], [2.55, 6.21, 21.59], [2.54, 0.03, 22.13], [3.75, 9.17, 23.01], [0.35, 5.01, 22.8], [4.37, 4.39, 24.04], [0.96, 7.73, 23.78], [3.82, 7.99, 39.0], [1.37, 1.43, 39.0], [3.83, 5.52, 38.32], [1.38, 3.9, 38.32], [1.38, 8.88, 37.92], [3.82, 0.54, 37.92], [1.39, 6.36, 37.56], [3.83, 3.06, 37.56], [1.38, 2.03, 36.54], [3.83, 7.39, 36.54], [0.16, 4.71, 35.86], [2.6, 4.71, 35.86], [0.16, 9.6, 35.82], [2.6, 9.59, 35.82], [1.38, 7.37, 35.13], [3.82, 2.04, 35.13], [1.38, 3.07, 34.23], [3.83, 6.35, 34.23], [1.38, 0.57, 33.7], [3.83, 8.85, 33.7], [3.82, 3.96, 33.21], [1.38, 5.45, 33.22], [3.82, 1.48, 32.66], [1.38, 7.93, 32.66], [3.83, 6.9, 31.79], [1.38, 2.52, 31.79], [2.6, 9.59, 31.06], [0.16, 9.59, 31.06], [2.6, 4.71, 31.06], [0.16, 4.71, 31.06], [3.82, 2.52, 30.32], [1.38, 6.9, 30.36], [3.82, 7.95, 29.43], [1.38, 1.46, 29.42], [3.82, 5.47, 28.94], [1.4, 3.94, 28.92], [1.36, 8.87, 28.38], [3.83, 0.56, 28.42], [1.48, 6.35, 27.98], [3.76, 3.09, 27.89], [1.39, 2.07, 26.96], [3.8, 7.42, 26.97], [0.16, 4.79, 26.43], [2.58, 4.78, 26.22], [0.14, 9.65, 26.15], [2.6, 9.63, 26.22], [1.27, 7.38, 25.67], [3.89, 2.06, 25.62]], "relaxed_positions_A": [[2.18, 3.16, 7.08], [2.69, 4.27, 7.97], [4.2, 4.53, 8.38], [1.79, 0.42, 8.83], [0.33, 0.2, 9.51], [4.63, 1.56, 10.12], [0.55, 4.0, 10.68], [0.06, 2.61, 11.32], [1.2, 1.95, 12.25], [3.63, 2.93, 12.18], [2.44, 2.44, 13.15], [1.92, 3.66, 14.06], [2.97, 1.22, 14.06], [2.44, 4.89, 14.97], [3.66, 4.36, 15.89], [1.22, 0.53, 15.89], [0.0, 0.0, 16.8], [4.36, 1.22, 17.71], [0.53, 3.66, 17.71], [0.0, 2.44, 18.62], [1.19, 1.98, 19.61], [3.63, 3.02, 19.45], [2.49, 2.48, 20.45], [2.1, 3.63, 21.49], [3.1, 1.24, 21.26], [1.9, 4.95, 22.39], [2.76, 4.88, 23.8], [1.35, 0.5, 23.12], [0.29, 9.23, 23.8], [4.19, 2.72, 23.87], [2.18, 8.05, 7.08], [2.69, 9.16, 7.97], [4.2, 9.41, 8.38], [1.79, 5.3, 8.83], [0.33, 5.08, 9.51], [4.63, 6.45, 10.12], [0.55, 8.88, 10.68], [0.06, 7.49, 11.32], [1.2, 6.84, 12.25], [3.63, 7.82, 12.18], [2.44, 7.33, 13.15], [1.92, 8.55, 14.06], [2.97, 6.11, 14.06], [2.44, 9.77, 14.97], [3.66, 9.24, 15.89], [1.22, 5.41, 15.89], [0.0, 4.89, 16.8], [4.36, 6.11, 17.71], [0.53, 8.55, 17.71], [0.0, 7.33, 18.62], [1.29, 6.78, 19.42], [3.75, 7.71, 19.69], [2.38, 7.33, 20.46], [1.89, 8.69, 21.16], [2.53, 6.19, 21.59], [2.55, 0.02, 22.14], [3.78, 9.17, 22.99], [0.33, 4.99, 22.77], [4.35, 4.37, 24.02], [1.0, 7.74, 23.78], [3.8, 8.01, 39.01], [1.36, 1.45, 39.0], [3.81, 5.54, 38.33], [1.36, 3.92, 38.33], [1.36, 8.9, 37.93], [3.8, 0.56, 37.93], [1.37, 6.38, 37.57], [3.81, 3.08, 37.57], [1.36, 2.05, 36.55], [3.81, 7.41, 36.55], [0.14, 4.73, 35.87], [2.58, 4.73, 35.87], [0.14, 9.62, 35.83], [2.58, 9.62, 35.83], [1.36, 7.39, 35.14], [3.81, 2.07, 35.14], [1.36, 3.09, 34.24], [3.81, 6.37, 34.24], [1.36, 0.59, 33.71], [3.81, 8.87, 33.71], [3.8, 3.98, 33.22], [1.36, 5.47, 33.23], [3.8, 1.5, 32.67], [1.36, 7.95, 32.67], [3.81, 6.92, 31.8], [1.36, 2.54, 31.8], [2.58, 9.61, 31.07], [0.14, 9.61, 31.06], [2.58, 4.73, 31.06], [0.14, 4.73, 31.07], [3.81, 2.54, 30.31], [1.37, 6.93, 30.37], [3.81, 7.98, 29.45], [1.36, 1.46, 29.45], [3.79, 5.48, 28.94], [1.38, 3.96, 28.92], [1.35, 8.86, 28.38], [3.82, 0.58, 28.43], [1.43, 6.37, 27.98], [3.78, 3.13, 27.86], [1.38, 2.11, 27.03], [3.81, 7.38, 27.0], [0.12, 4.87, 26.4], [2.55, 4.86, 26.22], [0.14, 9.67, 26.17], [2.59, 9.65, 26.23], [1.31, 7.42, 25.65], [3.85, 2.05, 25.62]], "largest_force_eV_per_A": 0.054}, "notes_on_the_results": {"warnings": ["SiO₂'s bare levels, and so the dipole, are those of its partly filled plane, and may be far from a real surface's. So may the line-up, where the crystals hardly bond.", "The joined cell has rearranged, moving an atom of O in SiO₂ by 1.9 Å, and another search could end elsewhere.", "Alone, the slab of SiO₂ has rearranged, moving an atom of O by 2.5 Å. Its bare levels are that slab's, and the work is measured against it.", "The method joins the film to the table's slab again only where under 0.5 J/m² of work is left, so this joined cell is the search's own, and may not be the lowest. A lower one would have a higher work, and could have another line-up and dipole.", "The comparison with measurements had each search's own bare slabs and joined cell, so it doesn't test a work that is found this way."]}, "run_times": ["structure search with the learned potential PET-MAD and D3 (108 atoms): 290 s on 16 vCPUs (Intel Xeon).", "r²SCAN+rVV10 potentials and edges of a bulk crystal in our DFT code (6 atoms): 6 s on 16 vCPUs (AMD EPYC).", "HSE06 band edges of a bulk crystal in our DFT code (6 atoms): 8 s on 16 vCPUs (AMD EPYC).", "r²SCAN+rVV10 relaxation of a slab in our DFT code, 7 runs (48 to 108 atoms): 62 to 481 s each on 16 vCPUs (Intel Xeon).", "r²SCAN+rVV10 single point of a slab in our DFT code, 7 runs (48 to 108 atoms): 63 to 364 s each on 16 vCPUs (Intel Xeon).", "r²SCAN+rVV10 single point of the table's slab in our DFT code (60 atoms): 52 s on 16 vCPUs (Intel Xeon).", "HSE06 band edges of SiO₂, at listed points and over the zone, in our DFT code (6 atoms): 9 s on 16 vCPUs (AMD EPYC)."]}